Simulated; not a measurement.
{"formula": "RuPd4", "space_group": "I4/m", "property": "plasma frequency and Fermi velocity", "method": {"name": "r²SCAN", "program": "The DFT code and BoltzTraP2 26.3.1", "known_error": "In our tests on 28 metals, its plasma frequencies missed the measured ones by 13% in the median and were mostly too high, most of all in the magnets Fe and FeSn, at 1.7 and 2.6 times the measured."}, "notes": ["BoltzTraP2 interpolated the bands from 16646 irreducible k-points. The sums over the Fermi surface are at 300 K, without spin–orbit coupling, averaged over magnetic domains. The plasma frequency is Drude's, unscreened. All electrons are taken to have one mean free path λ, which isn't calculated. Correlations that make electrons heavier are left out.", "These are the figures of the magnetic order that is given, and can change much with that order.", "The remaining notes are on the crystal's structure and ground state.", "r²SCAN can give a metal moments that are too large, or that the real one lacks, and can choose the wrong order."], "caution": "The crystal's structure or ground state is in some doubt; see the notes after the results.", "values": {"plasma_frequency_eV": 3.61, "rms_fermi_velocity_1e5_m_per_s": 2.57, "resistivity_times_mean_free_path_1e-16_ohm_m2": 11.6, "lowest_plasma_frequency_eV": 3.59, "highest_plasma_frequency_eV": 3.65, "resistivity_times_mean_free_path_along_best_axis_1e-16_ohm_m2": 10.6, "resistivity_times_mean_free_path_along_worst_axis_1e-16_ohm_m2": 12.1}, "structure": {"cell": {"a": 6.185, "c": 3.881}, "sites": [["Ru", "2a", 0, 0, 0], ["Pd", "8h", 0.2027, 0.399, 0]], "relaxed_in": "r²SCAN", "starting_structure": "a guess, made by putting other elements into a structure that a learned potential had relaxed, and scaling its cell"}, "ground_state": {"method": "r²SCAN", "program": "dft", "energy_above_hull_meV_per_atom": 114, "magnetic_order": "antiferromagnetic"}, "notes_on_the_results": {"notes": ["The plasma frequency is 3.59 eV in the ab plane and 3.65 along c, with a root mean square of 3.61. On their own k-mesh, these sums have 1.12 states per eV and atom at the Fermi level.", "The resistivity times λ is 12.1 × 10⁻¹⁶ Ω m² in the ab plane and 10.6 along c, with a harmonic mean of 11.6.", "The remaining notes are on the crystal's structure and ground state.", "In its magnetic order, a distortion strains the crystal by up to 0.2%, which is averaged out in the structure that is given.", "The ground state leaves out spin–orbit coupling, which is strong on Ru, and can change or remove the moments, and with them the order and any gap."]}, "run_times": {"this_property": ["r²SCAN single point with band energies, 72 runs (10 atoms, 648 k-points, spin-polarised): from 25 s (bands at 379 k-points) to 50 s (bands at 320 k-points) on 16 vCPUs (AMD EPYC), summing to 42 min.", "BoltzTraP2, band interpolation and Boltzmann transport, 4 runs (10 atoms, 18 bands): from 6 s (163 irreducible k-points) to 52 s (2,783 irreducible k-points) on 4 vCPUs (AMD EPYC), summing to 75 s.", "BoltzTraP2, band interpolation and Boltzmann transport, 2 runs (10 atoms, 18 bands): 2.7 min (8,096 irreducible k-points) and 14 min (16,646 irreducible k-points) on 32 vCPUs.", "Together these used 20 vCPU-hours."]}}